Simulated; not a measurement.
{"reaction": "Rh(acac)(cod) + HCOOH → Rh(HCOO)(cod) + Hacac", "what": "Protolysis in the gas: the HCOO of HCOOH takes the place of acac on Rh, and that leaves with its H.", "abbreviations": {"Hacac": "acetylacetone (enol), C5H8O2", "acac": "acetylacetonate, C5H7O2", "cod": "1,5-cyclooctadiene, C8H12", "HCOO": "formate"}, "about": "One reaction of two uncharged molecules in the gas. The first is a precursor for atomic layer or chemical vapour deposition, a fragment of one or the product of its earlier exchanges, and the other a co-reactant, etchant, by-product or radical that it may meet. Such reactions run where doses overlap, and are only analogues of those on a surface. The reaction was listed by rule, so the same pair may react faster in another way, and its molecules may never have been made. Each is taken as a monomer, though some, such as BH3 and many of Al's, dimerise. Formulas show which atoms are joined, and no multiple bonds.", "method": {"program": "PySCF 2.15.1, in Gaussian basis sets with density fitting. Elements beyond Kr have scalar-relativistic core potentials, and lighter ones no relativity.", "search": "The learned potential OrbMol-v2 searched each molecule's shapes, conformers and spins. It sought the path from random guesses with the bonds half made, and by drawing the free molecules together, and followed each saddle down on both sides. Isomers of one complex are taken to interconvert freely.", "structures": "The lowest few forms of each molecule and the lowest path's saddles were relaxed in ωB97X-D3(BJ), in def2-TZVP with def2-SVP on C and H. So were that path's intermediates, and the reactants' complex and the deepest one where the potential binds them by over 34 kJ/mol, in one whole spin. That functional also gave the harmonic vibrations (by finite differences), the dipoles, the Mayer bond orders and the Hirshfeld charges, whose free atoms are spherical, spin-restricted Hartree–Fock ones.", "energies": "Single points on those structures in def2-TZVPD, with no counterpoise correction. ωB97M-V is the main method, and each molecule has the spin that is lowest in it. Open shells are unrestricted, and so is a singlet saddle, pair's complex or molecule with a partly filled d shell, where ωB97X-D3(BJ) finds that lower. Those states were tested for stability only in that functional, from which the others start. The d⁰ molecules of Cr, Ru and Os were tested too, unless a doubt says otherwise, but are taken as open shells only where all four functionals prefer that by 8 kJ/mol or more, since exact exchange favours it. Other singlet molecules are restricted and untested. r²SCAN has no exact exchange, and usually puts barriers too low. Spin–orbit coupling is left out, but for the levels of free O, OH and halogen atoms, which are from separate first-order PBE0 runs in our DFT code.", "thermal_terms": "Ideal gases at 1 bar, of rigid rotors with unscaled harmonic vibrations, each in one conformer. The entropy of modes under about 100 cm⁻¹ is damped by Grimme's formula. All the methods share these terms.", "rates": "Transition-state theory from the free reactants over each saddle, with Eckart's tunnelling. That is in series with their meeting, as hard spheres 5 Å across, and with the products' parting, by detailed balance with such a meeting (or for a single product, with its falling apart at kT/h). They're forward rates, in the limit of high pressure, with any complex in a steady state. An error of 10 kJ/mol changes one eightfold at 300 °C. The shared entropies' error can be tenfold too, and isn't in the spread."}, "known_errors": ["Against measurements on small molecules, ωB97M-V missed three of our five marks. Its reaction enthalpies are off by 7 kJ/mol on average (8%) in 27 cases with no transition metal, which passed, and by 20 (24%) in 14 with one, which missed. Its 16 rates of abstraction are off threefold on average, which passed. Its 12 other rates are off twentyfold, and their changes between like cases by 106%, which missed. The worst are its only two of transition metals: Ti(NMe2)4 with NH3 is ten million times too slow, for no known reason, and Fe(CO)4 with H2, which changes spin, 20,000 times too fast. Its 20 activation energies are off by 7 kJ/mol (42%), which missed. In that order CCSD(T), which lacks that Ti case, is off by 6%, 16%, elevenfold, eightfold and 21%. Four more cases have no calculated rate. Nearly all the rates are of silanes and germanes, and none is of Mo, W, Ru, Rh or Ir, nor of an exchange between centres, a silylation, an addition to an oxo or a transfer of O.", "In 47 random cases with a rate, most of them small, a separate search from other random starts gave one over ten times higher in 1 (2%), by 300,000 times, and over ten times lower in 2.", "DFT refines only the potential's lowest saddle for a stage, unless that fails. "], "molecules": {"Rh(acac)(cod)": {"spin": "singlet", "reacting_bonds": ["Rh–O 2.05 Å, order 0.35; summed over that group's 2 donor atoms, 0.70"], "charges_e": ["Rh +0.34"], "dipole_D": 0.47, "symmetry_number": 2}, "HCOOH": {"spin": "singlet", "reacting_bonds": ["H–O 0.97 Å, order 0.95"], "dipole_D": 1.52, "symmetry_number": 1}, "Rh(HCOO)(cod)": {"spin": "singlet", "reacting_bonds": ["Rh–O 2.14 Å, order 0.39; summed over that group's 2 donor atoms, 0.78"], "charges_e": ["Rh +0.37"], "dipole_D": 2.69, "symmetry_number": 2}, "Hacac": {"spin": "singlet", "reacting_bonds": ["H–O 1.01 Å, order 0.86"], "dipole_D": 3.23, "symmetry_number": 1}}, "reaction_enthalpy_at_298_K_kJ_mol": {"ωB97M-V": 39.6, "PW6B95-D3(BJ)": 37.9, "PBE0-D3(BJ)": 38.0, "r²SCAN-D4": 39.2, "range": "1.7 kJ/mol, 4% of their mean size", "signs": "agree"}, "of_which_zero_point_kJ_mol": -1.4, "reaction_entropy_at_298_K_J_mol_K": 18.9, "ωB97M-V_reaction_free_energy_at_1_bar_kJ_mol": {"100 °C": 32.3, "200 °C": 30.0, "300 °C": 27.7, "400 °C": 25.4}, "paths": [{"whole_spin": "singlet", "tries": 160, "path": "The lowest that one search found. A lower one may exist.", "another_search": "Those tries were in two searches, and the other's path is 3.7 powers of ten slower at 300 °C in ωB97M-V.", "stages": [{"saddle_between": "the reactants' complex and the products' complex, by descents on the potential, whose saddle is like this one", "imaginary_mode_cm-1": "715i", "enthalpy_over_the_free_reactants_at_298_K_kJ_mol": {"ωB97M-V": -14.6, "PW6B95-D3(BJ)": -10.1, "PBE0-D3(BJ)": -16.4, "r²SCAN-D4": -23.1, "range": "13.0 kJ/mol, 81% of their mean size", "signs": "agree"}, "of_which_zero_point_kJ_mol": -8.0, "entropy_at_298_K_J_mol_K": -174.0, "parting": ["Rh–O 2.10 Å, order 0.28; summed over that group's 2 donor atoms, 0.32", "H–O 1.20 Å, order 0.54"], "forming": ["Rh–O 2.11 Å, order 0.32", "H–O 1.21 Å, order 0.49"], "charge_on_the_first_reactants_atoms_e": 0.1, "structure_Å": "Rh 0.00 0.00 0.00; C -4.39 -1.63 -0.29; H -5.22 -1.04 0.13; H -3.98 -2.24 0.53; H -4.77 -2.29 -1.08; C -3.31 -0.70 -0.78; O -2.88 0.12 0.10; C -2.86 -0.80 -2.10; H -3.47 -1.40 -2.78; C -1.66 -0.26 -2.63; C -1.46 -0.30 -4.13; H -2.29 -0.77 -4.66; H -1.35 0.74 -4.49; H -0.52 -0.82 -4.36; O -0.70 0.21 -1.97; C 1.31 -0.06 1.64; H 1.74 0.94 1.71; C -0.03 -0.21 2.06; H -0.53 0.69 2.44; C -0.70 -1.51 2.44; H -0.41 -1.81 3.47; H -1.78 -1.31 2.47; C -0.42 -2.63 1.43; H 0.48 -3.21 1.72; H -1.25 -3.35 1.44; C -0.24 -2.08 0.02; H -1.06 -2.31 -0.68; C 1.00 -1.74 -0.54; H 1.06 -1.73 -1.64; C 2.34 -1.83 0.16; H 3.07 -1.28 -0.45; H 2.69 -2.88 0.19; C 2.30 -1.22 1.57; H 3.30 -0.85 1.84; H 2.04 -1.97 2.32; O -0.13 2.09 0.19; C -1.10 2.77 -0.21; H -0.94 3.87 -0.31; O -2.26 2.36 -0.51; H -2.48 1.21 -0.27"}], "lowest_complexes_found": [{"what": "the reactants' complex", "enthalpy_over_the_free_reactants_at_298_K_kJ_mol": {"ωB97M-V": -40.2, "PW6B95-D3(BJ)": -38.1, "PBE0-D3(BJ)": -41.1, "r²SCAN-D4": -40.8, "range": "3.0 kJ/mol, 7% of their mean size", "signs": "agree"}, "entropy_at_298_K_J_mol_K": -158.5, "parting": ["Rh–O 2.05 Å, order 0.34; summed over that group's 2 donor atoms, 0.58", "H–O 1.00 Å, order 0.90"], "forming": ["Rh–O 4.06 Å, order 0.00", "H–O 1.67 Å, order 0.08"], "charge_on_the_first_reactants_atoms_e": 0.11}]}], "rates": {"°C": [100, 200, 300, 400], "log10_rate_constant_cm3_per_molecule_and_s": {"ωB97M-V": [-14.2, -13.9, -14.0, -14.1], "PW6B95-D3(BJ)": [-14.3, -14.4, -14.4, -14.5], "PBE0-D3(BJ)": [-14.0, -13.7, -13.9, -14.0], "r²SCAN-D4": [-14.1, -13.2, -13.3, -13.5], "range": [0.3, 1.2, 1.1, 1.0]}, "ωB97M-V_log10_chance_per_collision": [-4.8, -4.5, -4.7, -4.8], "ωB97M-V_limited_at_300_°C_by": "a saddle", "ωB97M-V_tunnelling_factor_at_the_highest_saddle": [1.0, 1.0, 1.0, 1.0]}, "doubts": ["Some of these results are doubtful; see the notes after them."], "notes_on_the_results": {"doubts": ["Its highest saddle lies below the free reactants in electronic energy, where transition-state theory overstates the rate. No barrier was sought on the way into the complex before it."]}, "run_times": ["search over shapes, conformers and spins, with the learned potential OrbMol-v2, 2 runs (25 to 35 atoms): 136 to 163 s each on 16 vCPUs (AMD EPYC).", "ωB97X-D3(BJ) relaxations and vibrations, and single points in four functionals, in PySCF, 2 runs (25 to 35 atoms): 1,866 to 6,096 s each on 16 vCPUs (AMD EPYC, Intel Xeon).", "search over shapes, conformers and spins, with the learned potential OrbMol-v2, 2 runs (5 to 15 atoms): 21 to 67 s each on 4 vCPUs (AMD EPYC).", "ωB97X-D3(BJ) relaxations and vibrations, and single points in four functionals, in PySCF (5 atoms): 63 s on 4 vCPUs (AMD EPYC).", "ωB97X-D3(BJ) relaxations and vibrations, and single points in four functionals, in PySCF (15 atoms): 399 s on 8 vCPUs (AMD EPYC).", "search for a reaction's path, with the learned potential OrbMol-v2, 2 runs (40 atoms): 3,855 to 4,057 s each on 16 vCPUs (AMD EPYC).", "ωB97X-D3(BJ) saddle search and vibrations, and single points in four functionals, in PySCF, 2 runs (40 atoms): 8,627 to 13,713 s each on 32 vCPUs (Intel Xeon).", "ωB97X-D3(BJ) relaxation of a complex, its vibrations, and single points in four functionals, in PySCF, 2 runs (40 atoms): 7,305 to 9,279 s each on 32 vCPUs (AMD EPYC, Intel Xeon)."]}